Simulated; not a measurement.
{"material": "Fm-3m CaS(100) on I4₁/amd In₂S₃(001)", "family": "junctions of semiconductors and insulators", "design": {"substrate": "In2S3", "film": "CaS", "fit": 1}, "method": "One abrupt interface between two stoichiometric slabs in vacuum, at 0 K, with the film strained to the substrate. Indices are on the axes of each space group's standard setting. Each crystal was relaxed beforehand in r²SCAN+rVV10 in VASP. The learned potential PET-MAD ranked its faces and endings, and with D3 chose the arrangement, and but for magnetic metals and some other magnets set the film's thinning and inner displacements and each slab's far face, which DFT holds as they are. r²SCAN+rVV10 in our DFT code (PAW, 480 eV, dipole correction) relaxed up to 6 Å on each side of the interface, and the same atoms of each slab alone, for up to three pairs of endings. The values are those of the pair with the highest work of separation less the cost of its two cuts, which is the potential's less what the bare slabs gain in DFT. Band edges are those of the unstrained bulk crystals in HSE06, plus any spin–orbit shift from r²SCAN in VASP, lined up by the atoms' potentials in each slab's middle, and followed to the interface along any field there.", "check_against_measurements": {"summary": "The valence offsets were compared with published measurements on 103 pairs, whatever face was measured, and the conduction offsets on 40, many of them derived from measured gaps. They were 0.91 and 0.93 eV off (root mean square). Half of the valence offsets were within 0.38 eV, but 19 missed by over 1 eV, and the worst by 3.9 eV. Sorted afterwards, those with a face that is said to be made neutral by a partly filled plane, or with a warning of a field, did no better than predicting no change, and those with a gap of over 6 eV were about 1.2 eV off. The work and the dipole are unchecked. About a fifth of the library was added after this comparison: most of its magnets, ordered alloys and semimetals, every crystal of over 24 atoms, and those with Pr, Nd or a noble gas.", "properties": {"valence offset": {"bar": "missed, with a mean error in a change of 0.92 eV, against a bar of 0.35 and 1.76 for predicting no change", "least_change_taken_as_resolved": "0.95 eV"}, "conduction offset": {"bar": "missed, with a mean error in a change of 0.70 eV, against a bar of 0.35 and 1.42 for predicting no change", "least_change_taken_as_resolved": "0.95 eV"}}}, "known_limit": "Our DFT code often warns that a k-mesh, which is shifted off Γ, lacks the crystal's symmetry. For 107 bulk crystals with that warning, the HSE06 gaps were within 0.1 eV of VASP's. Its effect on the slabs is untested.", "warnings": ["Only those faces of In₂S₃ that have small cells were tried, so it may have one of lower energy.", "Nothing tests how far the two crystals would react in time, or whether this interface could be grown. Other faces, endings or oxygen contents can give very different values."], "substrate": {"formula": "In2S3", "space_group": "I4_1/amd", "lattice_lengths_A": [7.643, 7.643, 32.488], "face": "(001)", "cells_in_the_ending": 1, "outer_planes_before_relaxing": "In₂S₄, In at 1.3 Å, In₂S₄ at 2.8 Å", "on_the_relaxed_bare_face": "each element's outermost atom lies at a depth of 0.0 Å for S and 0.6 Å for In", "hse06_gap_eV": 1.93, "r2scan_rvv10_gap_without_spin_orbit_coupling_eV": 1.45, "spin_orbit_coupling_included": true, "bare_ionisation_energy_eV": 6.75, "bare_electron_affinity_eV": 4.82}, "film": {"formula": "CaS", "space_group": "Fm-3m", "lattice_lengths_A": [5.684, 5.684, 5.684], "face": "(100)", "cells_in_the_ending": 1, "outer_planes_before_relaxing": "CaS, CaS at 2.8 Å", "on_the_relaxed_bare_face": "each element's outermost atom lies at a depth of 0.0 Å for S and 0.1 Å for Ca", "note": "The lattice lengths are the unstrained crystal's, and the bare levels the strained film's.", "hse06_gap_eV": 3.4, "r2scan_rvv10_gap_without_spin_orbit_coupling_eV": 2.75, "spin_orbit_coupling_included": false, "bare_ionisation_energy_eV": 5.24, "bare_electron_affinity_eV": 1.84}, "fit": "4 cells of CaS(100) on 1 of In₂S₃(001), with [01-1] along [010], in 58.4 Å² and 116 atoms; the film is strained by −4.9% and −4.9% in the plane and +1.6% along its normal", "values": {"valence_offset_eV": 0.23, "conduction_offset_eV": 1.7, "work_of_separation_J_per_m2": 0.87, "shortest_distance_across_A": 2.68, "interface_dipole_eV": -1.28, "alignment": "staggered (type II), with the lower conduction edge in In₂S₃ and the higher valence edge in CaS"}, "standard_errors": {}, "definitions": {"valence_offset_eV": "The film's valence edge less the substrate's.", "conduction_offset_eV": "The film's conduction edge less the substrate's.", "work_of_separation_J_per_m2": "The energy to part the interface into two relaxed slabs, with the film still strained.", "shortest_distance_across_A": "The shortest distance between an atom of the substrate and one of the film.", "interface_dipole_eV": "How far joining raises the film's levels against the substrate's, from where a common vacuum level puts them."}, "search": ["the learned potential PET-MAD, with D3's dispersion, relaxed 32 placings, and has a work of separation of 0.89 J/m² for this one", "In₂S₃ ends, before relaxing and in one cell of its face, in In₂S₄, In at 1.3 Å, In₂S₄ at 2.8 Å", "CaS ends, before relaxing and in one cell of its face, in CaS, CaS at 2.8 Å"], "other_endings": [], "bonding": "shortest distance across 2.68 Å (S–In, the film's atom first); contacts within 1.17 times their covalent radii and 0.7 Å of both atoms' shortest: S–In 3.4 per nm² at 2.68 Å, Ca–S 6.8 per nm² at 2.83–2.92 Å", "structure": {"cell_A": [[7.643, 0.0, 0.0], [0.0, 7.643, 0.0], [0.0, 0.0, 56.0]], "symbols": "S S In In S S In S S In In S S In S S In In S S S S In In S S In S S In In S S In S S In In S S S S In In S S In S S In In S S In S S In In S S Ca S Ca S Ca S Ca S Ca S Ca S Ca S Ca S Ca S Ca S Ca S Ca S Ca S Ca S Ca S Ca S Ca S Ca S Ca S Ca S Ca S Ca S Ca S Ca S Ca S Ca S Ca S Ca S", "substrate_atoms": 60, "positions_from_the_learned_potential_A": [[2.12, 3.82, 6.95], [5.52, 3.82, 6.95], [3.82, 5.73, 7.51], [3.82, 1.91, 7.51], [5.58, 7.64, 7.38], [2.06, 7.64, 7.38], [7.64, 3.82, 8.28], [3.82, 5.84, 10.03], [3.82, 1.8, 10.03], [5.81, 0.0, 9.92], [1.83, 7.64, 9.92], [0.0, 1.9, 9.93], [7.64, 5.74, 9.93], [3.82, 3.82, 11.41], [5.8, 0.0, 12.48], [1.84, 0.0, 12.48], [0.0, 1.76, 12.61], [0.0, 5.88, 12.61], [1.74, 3.82, 12.76], [5.9, 3.82, 12.76], [7.64, 2.08, 15.24], [7.64, 5.56, 15.24], [2.06, 3.82, 15.38], [5.58, 3.82, 15.38], [3.82, 5.66, 15.51], [3.82, 1.98, 15.51], [0.0, 0.0, 16.58], [1.96, 3.82, 18.03], [5.68, 3.82, 18.03], [3.82, 5.73, 18.06], [3.82, 1.91, 18.06], [5.68, 7.64, 18.09], [1.96, 7.64, 18.09], [0.0, 3.82, 19.54], [3.82, 5.8, 20.6], [3.82, 1.84, 20.6], [5.58, 0.0, 20.74], [2.06, 0.0, 20.74], [0.0, 1.74, 20.88], [0.0, 5.9, 20.88], [5.9, 7.64, 23.36], [1.74, 7.64, 23.36], [7.64, 2.06, 23.5], [7.64, 5.58, 23.5], [1.84, 3.82, 23.63], [5.8, 3.82, 23.63], [3.82, 7.64, 24.71], [0.0, 1.99, 26.16], [0.0, 5.66, 26.16], [1.91, 3.82, 26.16], [5.73, 3.82, 26.16], [3.83, 5.65, 26.22], [3.82, 1.99, 26.21], [7.64, 7.64, 27.66], [2.02, 3.82, 28.75], [5.62, 3.82, 28.76], [3.82, 5.67, 28.88], [3.82, 1.97, 28.88], [5.56, 7.64, 28.95], [2.09, 7.64, 28.95], [1.91, 3.82, 48.96], [3.82, 1.91, 49.05], [3.82, 1.91, 46.15], [1.91, 3.82, 46.12], [1.91, 3.82, 43.26], [3.82, 1.91, 43.26], [3.82, 1.91, 40.37], [1.91, 3.82, 40.37], [1.91, 3.82, 37.48], [3.82, 1.91, 37.48], [3.82, 1.92, 34.59], [1.92, 3.82, 34.6], [1.84, 3.82, 31.65], [3.82, 1.92, 31.6], [5.73, 3.82, 48.96], [0.0, 1.91, 49.05], [7.64, 1.91, 46.15], [5.73, 3.82, 46.12], [5.73, 3.82, 43.26], [7.64, 1.91, 43.26], [7.64, 1.91, 40.37], [5.73, 3.82, 40.37], [5.73, 3.82, 37.48], [7.64, 1.91, 37.48], [7.64, 1.92, 34.6], [5.72, 3.82, 34.6], [5.8, 3.82, 31.65], [7.64, 1.91, 31.83], [1.91, 7.64, 48.96], [3.82, 5.73, 49.05], [3.82, 5.73, 46.15], [1.91, 0.0, 46.12], [1.91, 0.0, 43.26], [3.82, 5.73, 43.26], [3.82, 5.73, 40.37], [1.91, 0.0, 40.37], [1.91, 0.0, 37.48], [3.82, 5.73, 37.48], [3.82, 5.72, 34.59], [1.92, 7.64, 34.63], [1.85, 7.64, 31.76], [3.82, 5.72, 31.6], [5.73, 7.64, 48.96], [0.0, 5.73, 49.05], [7.64, 5.73, 46.15], [5.73, 0.0, 46.12], [5.73, 0.0, 43.26], [7.64, 5.73, 43.26], [7.64, 5.73, 40.37], [5.73, 0.0, 40.37], [5.73, 0.0, 37.48], [7.64, 5.73, 37.48], [7.64, 5.73, 34.6], [5.71, 7.64, 34.63], [5.78, 7.64, 31.76], [7.64, 5.73, 31.83]], "relaxed_positions_A": [[2.12, 3.82, 6.95], [5.52, 3.82, 6.95], [3.82, 5.73, 7.51], [3.82, 1.91, 7.51], [5.58, 7.64, 7.38], [2.06, 7.64, 7.38], [7.64, 3.82, 8.28], [3.82, 5.84, 10.03], [3.82, 1.8, 10.03], [5.81, 0.0, 9.92], [1.83, 7.64, 9.92], [0.0, 1.9, 9.93], [7.64, 5.74, 9.93], [3.82, 3.82, 11.41], [5.8, 0.0, 12.48], [1.84, 0.0, 12.48], [0.0, 1.76, 12.61], [0.0, 5.88, 12.61], [1.74, 3.82, 12.76], [5.9, 3.82, 12.76], [7.64, 2.08, 15.24], [7.64, 5.56, 15.24], [2.06, 3.82, 15.38], [5.58, 3.82, 15.38], [3.82, 5.66, 15.51], [3.82, 1.98, 15.51], [0.0, 0.0, 16.58], [1.96, 3.82, 18.03], [5.68, 3.82, 18.03], [3.82, 5.73, 18.06], [3.82, 1.91, 18.06], [5.68, 7.64, 18.09], [1.96, 7.64, 18.09], [0.0, 3.82, 19.54], [3.82, 5.8, 20.6], [3.82, 1.84, 20.6], [5.58, 0.0, 20.74], [2.06, 0.0, 20.74], [0.0, 1.74, 20.88], [0.0, 5.9, 20.88], [5.9, 7.64, 23.36], [1.74, 7.64, 23.36], [7.64, 2.06, 23.5], [7.64, 5.58, 23.5], [1.84, 3.82, 23.63], [5.8, 3.82, 23.63], [3.82, 7.64, 24.73], [0.0, 1.98, 26.16], [-0.0, 5.66, 26.16], [1.91, 3.82, 26.17], [5.73, 3.82, 26.17], [3.82, 5.65, 26.22], [3.82, 1.99, 26.22], [7.64, 7.64, 27.67], [2.01, 3.82, 28.76], [5.63, 3.82, 28.76], [3.82, 5.67, 28.91], [3.82, 1.97, 28.91], [5.55, 7.64, 28.95], [2.09, 7.64, 28.95], [1.91, 3.82, 48.98], [3.82, 1.91, 49.07], [3.82, 1.91, 46.16], [1.91, 3.82, 46.13], [1.91, 3.82, 43.27], [3.82, 1.91, 43.27], [3.82, 1.91, 40.38], [1.91, 3.82, 40.38], [1.91, 3.82, 37.5], [3.82, 1.91, 37.5], [3.82, 1.92, 34.63], [1.92, 3.82, 34.59], [1.84, 3.82, 31.68], [3.82, 1.92, 31.59], [5.73, 3.82, 48.98], [0.0, 1.91, 49.07], [7.64, 1.91, 46.16], [5.73, 3.82, 46.13], [5.73, 3.82, 43.27], [7.64, 1.91, 43.27], [7.64, 1.91, 40.38], [5.73, 3.82, 40.38], [5.73, 3.82, 37.5], [7.64, 1.91, 37.5], [7.64, 1.91, 34.61], [5.72, 3.82, 34.59], [5.8, 3.82, 31.68], [7.64, 1.91, 31.81], [1.91, 7.64, 48.98], [3.82, 5.73, 49.07], [3.82, 5.73, 46.16], [1.91, -0.0, 46.13], [1.91, -0.0, 43.27], [3.82, 5.73, 43.27], [3.82, 5.73, 40.38], [1.91, -0.0, 40.38], [1.91, -0.0, 37.5], [3.82, 5.73, 37.5], [3.82, 5.72, 34.63], [1.93, 7.64, 34.62], [1.86, 7.64, 31.77], [3.82, 5.72, 31.59], [5.73, 7.64, 48.98], [0.0, 5.73, 49.07], [7.64, 5.73, 46.16], [5.73, -0.0, 46.13], [5.73, -0.0, 43.27], [7.64, 5.73, 43.27], [7.64, 5.73, 40.38], [5.73, -0.0, 40.38], [5.73, -0.0, 37.5], [7.64, 5.73, 37.5], [7.64, 5.73, 34.61], [5.71, 7.64, 34.62], [5.78, 7.64, 31.77], [7.64, 5.74, 31.81]], "largest_force_eV_per_A": 0.073}, "notes_on_the_results": {"warnings": ["In the slab of CaS, the elements' potentials have shifted from the bulk's by amounts that differ by 0.43 eV, and their mean places its edges."]}, "run_times": ["structure search with the learned potential PET-MAD and D3 (116 atoms): 188 s on 16 vCPUs (AMD EPYC).", "r²SCAN+rVV10 potentials and edges of a bulk crystal in our DFT code, 2 runs (2 to 40 atoms): 4 to 16 s each on 16 vCPUs (AMD EPYC).", "HSE06 band edges of a bulk crystal in our DFT code (40 atoms): 16 s on 60 vCPUs (AMD EPYC).", "HSE06 band edges of a bulk crystal in our DFT code (2 atoms): 10 s on 16 vCPUs (Intel Xeon).", "r²SCAN+rVV10 relaxation of a slab in our DFT code, 3 runs (56 to 116 atoms): 26 to 173 s each on 16 vCPUs (AMD EPYC, Intel Xeon).", "r²SCAN+rVV10 single point of a slab in our DFT code, 3 runs (56 to 116 atoms): 35 to 139 s each on 16 vCPUs (AMD EPYC)."]}